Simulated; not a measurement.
{"reaction": "HfCp2Cl2 + Si(NH2)4 → Hf(NHSi(NH2)3)CpCl2 + CpH", "site": "Si(NH2)4 stands for an amino group. The surface is silicon nitride.", "what": "Exchange. It breaks Hf–C and H–N, and makes Hf–N and H–C.", "abbreviations": {"CpH": "cyclopentadiene, C5H6", "Cp": "cyclopentadienyl, C5H5"}, "about": "In area-selective deposition, unwanted growth often starts at a few sites or flaws of the surface that should stay bare. This is one first reaction at such a site, of a precursor, a fragment of one, an inhibitor, a co-reactant or a by-product. The second reactant is a small molecule that stands for one site of a surface, and its other groups only cap the bonds that would go on into the solid. It's free in the gas, so it lacks the solid's stiffness, crowding and neighbouring sites, and a cap that bends round and binds can set a value or a trend. Each molecule is taken as a monomer, though some dimerise, as many of Al's do. The entropies and rates are those of two free molecules, so they don't give a chance of sticking to a surface. The reaction was listed by rule, so the same pair may react faster in another way, and its molecules may never have been made. A complex may be held by a cap, and needn't be the lowest. Formulas show which atoms were joined at the start, and no multiple bonds.", "method": {"program": "PySCF 2.15.1, in Gaussian basis sets with density fitting. Elements beyond Kr have scalar-relativistic core potentials, and lighter ones no relativity.", "search": "The learned potential OrbMol-v2 searched each molecule's shapes, conformers and spins. It sought the path from random guesses with the bonds half made, and by drawing the free molecules together, and followed each saddle down on both sides. Isomers of one complex are taken to interconvert freely.", "structures": "The lowest few forms of each molecule and the lowest path's saddles were relaxed in ωB97X-D3(BJ), in def2-TZVP with def2-SVP on C and H. So were that path's intermediates, and the reactants' complex and the deepest one where the potential binds them by over 34 kJ/mol, in one whole spin. That functional also gave the harmonic vibrations (by finite differences), the dipoles, the Mayer bond orders and the Hirshfeld charges, whose free atoms are spherical, spin-restricted Hartree–Fock ones.", "energies": "Single points on those structures in def2-TZVPD, with no counterpoise correction. ωB97M-V is the main method, and each molecule has the spin that is lowest in it. Open shells are unrestricted, and so is a singlet saddle, pair's complex or molecule with a partly filled d shell, where ωB97X-D3(BJ) finds that lower. Those states were tested for stability only in that functional, from which the others start. The d⁰ molecules of Cr, Ru and Os were tested too, unless a doubt says otherwise, but are taken as open shells only where all four functionals prefer that by 8 kJ/mol or more, since exact exchange favours it. Other singlet molecules are restricted and untested. r²SCAN has no exact exchange, and usually puts barriers too low. Spin–orbit coupling is left out, but for the levels of free O, OH and halogen atoms, which are from separate first-order PBE0 runs in our DFT code.", "thermal_terms": "Ideal gases at 1 bar, of rigid rotors with unscaled harmonic vibrations, each in one conformer. The entropy of modes under about 100 cm⁻¹ is damped by Grimme's formula. All the methods share these terms.", "rates": "Transition-state theory from the free reactants over each saddle, with Eckart's tunnelling. That is in series with their meeting, as hard spheres 5 Å across, and with the products' parting, by detailed balance with such a meeting (or for a single product, with its falling apart at kT/h). They're forward rates, in the limit of high pressure, with any complex in a steady state. An error of 10 kJ/mol changes one eightfold at 300 °C. The shared entropies' error can be tenfold too, and isn't in the spread."}, "known_errors": ["Against measurements on small molecules, ωB97M-V missed three of our five marks. Its reaction enthalpies are off by 7 kJ/mol on average (8%) in 27 cases with no transition metal, which passed, and by 20 (24%) in 14 with one, which missed. Its 16 rates of abstraction are off threefold on average, which passed. Its 12 other rates are off twentyfold, and their changes between like cases by 106%, which missed. The worst are its only two of transition metals: Ti(NMe2)4 with NH3 is ten million times too slow, for no known reason, and Fe(CO)4 with H2, which changes spin, 20,000 times too fast. Its 20 activation energies are off by 7 kJ/mol (42%), which missed. In that order CCSD(T), which lacks that Ti case, is off by 6%, 16%, elevenfold, eightfold and 21%. Four more cases have no calculated rate. Nearly all the rates are of silanes and germanes, and none is of Mo, W, Ru, Rh or Ir, nor of an exchange between centres, a silylation, an addition to an oxo or a transfer of O.", "In 47 random cases with a rate, most of them small, a separate search from other random starts gave one over ten times higher in 1 (2%), by 300,000 times, and over ten times lower in 2.", "DFT refines only the potential's lowest saddle for a stage, unless that fails. ", "No site's model was checked against a measurement on a surface. So a small difference between two sites may be chance."], "molecules": {"HfCp2Cl2": {"spin": "singlet", "reacting_bonds": ["Hf–C 2.48 Å, order 0.39; summed over that group's 5 donor atoms, 1.80"], "charges_e": ["Hf +0.51"], "dipole_D": 4.73, "symmetry_number": 2}, "Si(NH2)4": {"spin": "singlet", "reacting_bonds": ["H–N 1.01 Å, order 0.95"], "dipole_D": 0.01, "symmetry_number": 4}, "Hf(NHSi(NH2)3)CpCl2": {"spin": "singlet", "reacting_bonds": ["Hf–N 2.07 Å, order 1.00"], "charges_e": ["Hf +0.57"], "dipole_D": 4.1, "symmetry_number": 1}, "CpH": {"spin": "singlet", "reacting_bonds": ["H–C 1.11 Å, order 0.92"], "dipole_D": 0.49, "symmetry_number": 2}}, "reaction_enthalpy_at_298_K_kJ_mol": {"ωB97M-V": 9.5, "PW6B95-D3(BJ)": 14.5, "PBE0-D3(BJ)": 8.5, "r²SCAN-D4": 5.1, "range": "9.4 kJ/mol, 100% of their mean size", "signs": "agree"}, "of_which_zero_point_kJ_mol": -1.4, "reaction_entropy_at_298_K_J_mol_K": 6.5, "ωB97M-V_reaction_free_energy_at_1_bar_kJ_mol": {"100 °C": 7.6, "200 °C": 7.8, "300 °C": 8.2, "400 °C": 8.8}, "paths": [{"whole_spin": "singlet", "tries": 248, "path": "The lowest found. A lower one may exist.", "stages": [{"imaginary_mode_cm-1": "1399i", "enthalpy_over_the_free_reactants_at_298_K_kJ_mol": {"ωB97M-V": 72.2, "PW6B95-D3(BJ)": 67.4, "PBE0-D3(BJ)": 58.4, "r²SCAN-D4": 54.7, "range": "17.5 kJ/mol, 28% of their mean size", "signs": "agree"}, "of_which_zero_point_kJ_mol": -6.4, "entropy_at_298_K_J_mol_K": -198.0, "parting": ["Hf–C 2.94 Å, order 0.30; summed over that group's 5 donor atoms, 0.55", "H–N 1.40 Å, order 0.32"], "forming": ["Hf–N 2.20 Å, order 0.71", "H–C 1.37 Å, order 0.54"], "other_bonds_between_the_two": ["Hf–N 2.38 Å, order 0.46"], "charge_on_the_first_reactants_atoms_e": -0.14, "structure_Å": "Hf 0.00 0.00 0.00; C -2.18 -0.13 -1.28; H -2.98 -0.78 -0.92; C -2.01 1.23 -0.95; H -2.62 1.81 -0.26; C -0.86 1.71 -1.63; H -0.44 2.71 -1.55; C -0.33 0.64 -2.39; H 0.57 0.68 -3.00; C -1.14 -0.50 -2.18; H -1.00 -1.48 -2.62; C -0.77 -2.66 2.09; H -0.69 -2.24 3.10; C -0.06 -3.73 1.59; H 0.69 -4.31 2.13; C -0.43 -3.90 0.19; H -0.24 -4.80 -0.40; C -1.53 -3.00 -0.04; H -2.09 -2.93 -0.98; C -1.66 -2.18 1.07; H -2.42 -1.40 1.22; Cl -0.97 0.92 2.03; Cl 1.84 1.60 -0.24; N 3.92 -0.85 -0.08; H 3.88 0.14 -0.30; H 4.66 -1.34 -0.56; Si 2.51 -1.69 0.37; N 1.63 -0.73 1.58; H 2.11 0.07 1.98; H 1.19 -1.26 2.31; N 1.13 -1.78 -0.66; H 0.39 -2.91 -0.30; H 1.28 -1.97 -1.65; N 3.07 -3.25 0.78; H 2.45 -4.03 0.86; H 3.93 -3.38 1.29"}], "lowest_complexes_found": [{"what": "the reactants' complex", "enthalpy_over_the_free_reactants_at_298_K_kJ_mol": {"ωB97M-V": -32.0, "PW6B95-D3(BJ)": -35.6, "PBE0-D3(BJ)": -29.1, "r²SCAN-D4": -21.3, "range": "14.3 kJ/mol, 48% of their mean size", "signs": "agree"}, "entropy_at_298_K_J_mol_K": -183.4, "parting": ["Hf–C 2.49 Å, order 0.40; summed over that group's 5 donor atoms, 1.89", "H–N 1.02 Å, order 0.88"], "forming": ["Hf–N 2.38 Å, order 0.51", "H–C 3.14 Å, order 0.00"], "charge_on_the_first_reactants_atoms_e": -0.12}]}], "rates": {"°C": [100, 200, 300, 400], "log10_rate_constant_cm3_per_molecule_and_s": {"ωB97M-V": [-26.3, -24.3, -22.9, -21.9], "PW6B95-D3(BJ)": [-25.6, -23.8, -22.5, -21.6], "PBE0-D3(BJ)": [-24.4, -22.8, -21.7, -20.9], "r²SCAN-D4": [-23.9, -22.4, -21.3, -20.6], "range": [2.4, 1.9, 1.6, 1.3]}, "ωB97M-V_log10_chance_per_collision": [-16.7, -14.8, -13.4, -12.5], "ωB97M-V_limited_at_300_°C_by": "a saddle", "ωB97M-V_tunnelling_factor_at_the_highest_saddle": [4.4, 2.4, 1.8, 1.5]}, "doubts": ["Some of these results are doubtful; see the notes after them."], "notes_on_the_results": {"doubts": ["In the product the new group has bent back and binds the metal again (Hf–N 2.37 Å, order 0.41), which lowers its enthalpy and entropy. A surface may not allow that, unless it's by a neighbouring group of the site itself.", "The highest saddle is also held by another of the model's groups (Hf–N 2.38 Å, order 0.46). Unless that is a neighbouring group of the site itself, a surface may not offer it, so the saddle may lie too low."]}, "run_times": ["search over shapes, conformers and spins, with the learned potential OrbMol-v2, 3 runs (11 to 23 atoms): 20 to 182 s each on 4 vCPUs (AMD EPYC).", "ωB97X-D3(BJ) relaxations and vibrations, and single points in four functionals, in PySCF, 2 runs (23 to 25 atoms): 2,091 to 5,188 s each on 16 vCPUs (AMD EPYC).", "ωB97X-D3(BJ) relaxations and vibrations, and single points in four functionals, in PySCF (13 atoms): 249 s on 8 vCPUs (AMD EPYC).", "search over shapes, conformers and spins, with the learned potential OrbMol-v2 (25 atoms): 158 s on 16 vCPUs (AMD EPYC).", "ωB97X-D3(BJ) relaxations and vibrations, and single points in four functionals, in PySCF (11 atoms): 154 s on 4 vCPUs (AMD EPYC).", "search for a reaction's path, with the learned potential OrbMol-v2, 2 runs (36 atoms): 2,883 to 2,967 s each on 16 vCPUs (AMD EPYC).", "ωB97X-D3(BJ) saddle search and vibrations, and single points in four functionals, in PySCF (36 atoms): 10,108 s on 32 vCPUs (AMD EPYC).", "ωB97X-D3(BJ) relaxation of a complex, its vibrations, and single points in four functionals, in PySCF (36 atoms): 11,179 s on 32 vCPUs (Intel Xeon)."]}